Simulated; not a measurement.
{"formula": "Al7S10", "space_group": "R32", "property": "surface energy and band edges", "of": {"face": "(2 1 -3 1)", "terminations": ["AlS2, with S at 0.19 Å beneath it as cut", "S, with AlS at 0.19 Å beneath it as cut"]}, "method": {"name": "r²SCAN on a slab, with HSE06 for the band edges that are marked so", "program": "dft", "known_error": "We haven't tested such a face's values against measurement."}, "notes": ["The cut parts a slightly buckled plane of atoms, and a face that ends in the whole plane can have very different values.", "The cut breaks 6.3 Al–S (2.19 to 2.31 Å) and 0.5 Al–Al (2.57 Å) bonds per nm², for the two new faces together.", "The slab's two sides differ, so its energy and stress are their means, and any pair of numbers is in the order of the terminations.", "The slab is bare and stoichiometric. A learned potential (PET-OMat) chose its cut and starting positions, from which r²SCAN relaxed it, with its middle held. A reconstruction may have been missed.", "The remaining notes are on the crystal's structure and ground state.", "The gap in r²SCAN is typically 20 to 30% too narrow, by our tests."], "caution": "Some of these results are doubtful; see the notes after them.", "structure": {"cell": {"a": 12.859, "c": 16.184}, "sites": [["Al", "6c", 0, 0, 0.0795], ["Al", "18f", 0.0087, 0.5931, 0.7491], ["Al", "18f", 0.0771, 0.8832, 0.273], ["S", "6c", 0, 0, 0.3213], ["S", "9d", 0.4255, 0, 0], ["S", "9e", 0.8112, 0, 0.5], ["S", "18f", 0.0325, 0.5694, 0.387], ["S", "18f", 0.0694, 0.1884, 0.135]], "relaxed_in": "r²SCAN", "starting_structure": "a guess, made by putting other elements into another crystal's structure, and relaxing or resizing it with learned potentials", "slab": {"atoms": 170, "thickness_A": 20.4, "surface_cell": {"a": 9.18, "b": 20.67, "gamma": 88.6}}}, "values": {"mean_surface_energy_J_per_m2": 0.52, "ionisation_energy_eV": null, "electron_affinity_eV": null, "mean_tensile_surface_stress_averaged_over_directions_N_per_m": 0.1, "outer_atoms_move_out_from_slab_middle_A": [{"S": {"least": -0.06, "greatest": 0.09}, "Al": -0.66}, {"S": -0.12}]}, "ground_state": {"method": "r²SCAN", "program": "dft", "energy_above_hull_meV_per_atom": 10, "magnetic_order": "none"}, "notes_on_the_results": {"notes": ["Once relaxed, the slab seems to have an electric field inside, which tilts its levels from one face to the other. So its levels are unreliable, and aren't given as values.", "Relaxing forms new Al–S bonds of 2.15 Å in place of severed ones.", "It moves S atoms by up to 3.5 Å, so the values are of a face that has rearranged, and may no longer end as it was cut.", "The slab has a gap of at most 0.2 eV, because its faces have states of their own or charge passes between them. Moments or a larger reconstruction could widen the gap and lower the energy."]}, "run_times": {"this_property": ["The learned potential PET-OMat, first guess at the structure, which DFT may not use (34 atoms): 10 s on 4 vCPUs (AMD EPYC).", "The learned potential PET-OMat, screening and relaxations of candidate slabs, 5 runs: from 89 s (at most 128 atoms, 1 face) to 4.8 min (at most 128 atoms, 10 faces) on 16 vCPUs, summing to 13 min.", "r²SCAN single point, 19 runs: from 11 s (68 atoms, 2 k-points, cell with vacuum) to 8.8 min (170 atoms, 18 k-points, cell with vacuum) on 16 vCPUs, summing to 36 min.", "r²SCAN single point, 4 runs (34 atoms): from 21 s (24 k-points) to 34 s (18 k-points) on 4 vCPUs, summing to 1.8 min.", "r²SCAN relaxation in a fixed cell, 7 runs (cell with vacuum): from 35 s (68 atoms, 4 k-points, 6 steps) to 5.0 min (170 atoms, 8 k-points, 6 steps) on 16 vCPUs (AMD EPYC), summing to 15 min.", "r²SCAN single point with band energies, 3 runs (cell with vacuum): from 1.8 min (102 atoms, 6 k-points, bands at 14 k-points) to 9.2 min (170 atoms, 18 k-points, bands at 10 k-points) on 16 vCPUs (AMD EPYC), summing to 16 min.", "r²SCAN single point with band energies, 2 runs (34 atoms, bands at 1 k-point): 8 s (2×2×2 k-mesh) and 15 s (3×3×3 k-mesh) on 4 vCPUs (AMD EPYC).", "HSE06 single point with band energies (34 atoms, 2×2×2 k-mesh, bands at 2 k-points): 36 s on 16 vCPUs (AMD EPYC).", "HSE06 single point, 3 runs (cell with vacuum): from 45 s (68 atoms, 2 k-points) to 4.1 min (102 atoms, 3 k-points) on 16 vCPUs (AMD EPYC), summing to 6.4 min.", "Together these used 23 vCPU-hours.", "These runs were for 5 cuts of its faces together."]}}